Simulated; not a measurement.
{"material": "Pnma La₂S₃(100) on Pnma Sr₂Sn(001)", "family": "junctions of semiconductors and insulators", "design": {"substrate": "Sr2Sn", "film": "La2S3", "fit": 1}, "method": "Our DFT code. r²SCAN+rVV10 with PAW at 480 eV and a dipole correction, on two stoichiometric slabs that meet at one interface, in vacuum. A metal's slab is about 12 Å thick, and another's about 18 to 22 Å, or less in the densest crystals. The learned potential PET-MAD, with D3, thins the strained film, relaxes each slab's far face, and searches the placings of a few stored endings. It moves a magnetic metal, and some other magnets, only as a whole, and those thin as a usual metal does. For up to three pairs of endings, DFT then relaxes up to 6 Å on each side of the interface, with the rest of the film rigid, and the same atoms of each slab alone. The values are those of the pair with the highest work of separation less the cost of its two cuts, which is the potential's less what the bare slabs gain in DFT. Band edges are the unstrained bulk crystals' in HSE06, plus spin–orbit shifts from r²SCAN in VASP where an element is as heavy as Cu (in a magnet, only with Se, Br, Te or I). They are lined up by the atoms' potentials in each slab's middle, and followed to the interface along any field there. Where a metal's carriers enter r²SCAN's own bands, they are read just behind the relaxed atoms. The crystals were relaxed once beforehand in VASP's r²SCAN+rVV10, and PET-MAD ranked their faces.", "check_against_measurements": {"summary": "The valence offsets were compared with published measurements on 103 pairs, whatever face was measured, and the conduction offsets on 40, many of them derived from measured gaps. They were 0.91 and 0.93 eV off (root mean square). Half of the valence offsets were within 0.38 eV, but 19 missed by over 1 eV, and the worst by 3.9 eV. Sorted afterwards, those with a face that is said to be made neutral by a partly filled plane, or with a warning of a field, did no better than predicting no change, and those with a gap of over 6 eV were about 1.2 eV off. The work and the dipole are unchecked. About a fifth of the library was added after this comparison: most of its magnets, ordered alloys and semimetals, every crystal of over 24 atoms, and those with Pr, Nd or a noble gas.", "properties": {"valence offset": {"bar": "missed, with a mean error in a change of 0.92 eV, against a bar of 0.35 and 1.76 for predicting no change", "least_change_taken_as_resolved": "0.95 eV"}, "conduction offset": {"bar": "missed, with a mean error in a change of 0.70 eV, against a bar of 0.35 and 1.42 for predicting no change", "least_change_taken_as_resolved": "0.95 eV"}}}, "no_result": "The electrons did not reach self-consistency.", "run_times": ["r²SCAN+rVV10 potentials and edges of a bulk crystal in our DFT code, 2 runs (12 to 20 atoms): 5 to 9 s each on 16 vCPUs (AMD EPYC).", "HSE06 band edges of a bulk crystal in our DFT code (12 atoms): 15 s on 16 vCPUs (Intel Xeon).", "HSE06 band edges of a bulk crystal in our DFT code (20 atoms): 6 s on 60 vCPUs (AMD EPYC).", "structure search with the learned potential PET-MAD and D3 (210 atoms): 334 s on 16 vCPUs (AMD EPYC)."]}